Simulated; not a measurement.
{"subject": "Segregation of Al to the Σ11 (113)[1-10] symmetric tilt boundary of Mo (bcc)", "series": ["Guests at the Σ11 (113)[1-10] symmetric tilt boundary of Mo (bcc), in which the guest changes", "Al at the grain boundaries of Mo (bcc), in which the boundary changes", "Al at the Σ11 (113)[1-10] symmetric tilt boundary of bcc metals, in which the host changes"], "method": "Plane-wave PAW r²SCAN, at a cutoff of 450 eV, with no spin–orbit coupling, zero-point energy or entropy. The periodic cell has 168 sites and one guest for every 0.99 nm² of the boundary, 10.0 Å from its images. Its size is fixed, and its second boundary, whose atoms are held, is 13.6 Å away. The learned potential PET-MAD proposed forms at the boundary from 31 starts. r²SCAN relaxed 7 of those forms, mostly the likeliest to be lowest. The perfect crystal, in a cell of 128 sites, was searched likewise. The starts had the guest both on sites and in holes, and an atom that it replaces goes to the perfect crystal. A guest beside a vacancy wasn't tried, and a large one may lie lower there. Relaxations ran to 0.015 eV/Å, looser than the program's default, on 4 k-points with a Gaussian smearing of 0.25 eV. Each energy is a single point on 22 k-points, at a smearing of 0.15 eV, with a search for lower electronic states, extrapolated to no smearing. In those the program solves a few k-points and interpolates to the rest, which isn't its default, and the search's trials take a coarser mesh. The other cells' meshes are about as dense. The other methods are such single points on r²SCAN's lowest structures, scaled to their own volume of Mo: PBEsol (300 eV, lengths × 0.9932) and RPBE (300 eV, lengths × 1.008). Neighbours are an element's atoms up to 1.25 times as far as its nearest. A segregation energy is a form's energy less that of the guest's lowest form in the perfect crystal, so a negative one means that the boundary binds it. Whether the guest would dissolve or precipitate isn't tested.", "known_errors": "In our tests on 14 cases in metals, twice the area moved the lowest segregation energy by 0.04 eV on average (6% of the mean size, and at most 0.20 eV), and the change in the work of separation by 0.05 eV on average (5% of the mean size, and at most 0.39 eV). Harder searches on other potentials found a form over 0.05 eV lower, in the bulk or at the boundary, in none of 40 random cases, and on the faces in 1 of 40.", "lab_check": "This sort missed its lab check, of segregation energies in metals. Differences between guests' enthalpies in one metal were off by 0.43 eV, or 139% of their measured size. The median of three of our higher-energy boundaries stood for a polycrystal. Ours is the lowest site's energy at 0 K, while a measurement is made hot, and averages over many sites.", "clean_boundary": {"method": "r²SCAN", "crystal": "bcc", "sigma": 11, "disorientation_deg": 50.48, "energy_J_m2": 2.032, "excess_volume_A": 0.28, "work_of_separation_J_m2": 4.6, "roomiest_hole_radius_A": 2.22, "roomiest_hole_radius_in_the_bulk_A": 1.76, "repeat_in_coincidence_cells": 1, "found_by": "A search of 5,109 trials on interatomic potentials, ranked by the learned PET-MAD, varied the grains' slide, the boundary's number of atoms and its repeat, at the crystal's composition. r²SCAN relaxed the lowest candidates, and this is the lowest of those that ended soundly, or the simplest that ties with it."}, "in_the_perfect_crystal": [{"form": "in place of Mo", "r²SCAN": {"site_without_the_guest": {"neighbours": "14 Mo at a mean 2.91 Å", "Voronoi_volume_A3": 15.6}, "guest_to_neighbours_A": {"Mo": [2.76, 2.76, 2.76, 2.76, 2.76, 2.76, 2.76, 2.76, 3.11, 3.11, 3.11, 3.11, 3.11, 3.11]}, "guest_Voronoi_volume_A3": 15.9, "largest_move_of_the_host_A": 0.04, "guest_Bader_charge_e": 1.03}}], "at_the_boundary": [{"form": "in place of Mo, 0.2 Å from the plane (the tightest site)", "such_places_per_nm2": 3.04, "r²SCAN": {"site_without_the_guest": {"neighbours": "11 Mo at a mean 2.77 Å", "Voronoi_volume_A3": 15.1}, "guest_to_neighbours_A": {"Mo": [2.54, 2.56, 2.66, 2.66, 2.67, 2.67, 2.69, 2.86, 2.88, 2.95, 2.95]}, "guest_Voronoi_volume_A3": 14.7, "largest_move_of_the_host_A": 0.15, "guest_Bader_charge_e": 1.25, "segregation_energy_eV": -0.47}}, {"form": "in place of Mo, 0.4 Å from the plane (the roomiest site)", "such_places_per_nm2": 3.04, "r²SCAN": {"site_without_the_guest": {"neighbours": "10 Mo at a mean 3.01 Å", "Voronoi_volume_A3": 19.8}, "guest_to_neighbours_A": {"Mo": [2.74, 3.0, 3.0, 3.01, 3.07, 3.13, 3.16, 3.16, 3.17, 3.2, 3.2, 3.24, 3.24, 3.28, 3.28]}, "guest_Voronoi_volume_A3": 20.2, "largest_move_of_the_host_A": 0.1, "guest_Bader_charge_e": 0.78, "segregation_energy_eV": -0.17}}, {"form": "in place of Mo, 1.5 Å from the plane", "such_places_per_nm2": 3.04, "r²SCAN": {"site_without_the_guest": {"neighbours": "11 Mo at a mean 2.80 Å", "Voronoi_volume_A3": 15.4}, "guest_to_neighbours_A": {"Mo": [2.6, 2.6, 2.67, 2.67, 2.7, 2.7, 2.76, 2.88, 2.91, 3.11, 3.12]}, "guest_Voronoi_volume_A3": 15.4, "largest_move_of_the_host_A": 0.08, "guest_Bader_charge_e": 1.2, "segregation_energy_eV": -0.14}}, {"form": "in place of Mo, 1.1 Å from the plane", "such_places_per_nm2": 3.04, "r²SCAN": {"site_without_the_guest": {"neighbours": "11 Mo at a mean 2.83 Å", "Voronoi_volume_A3": 15.8}, "guest_to_neighbours_A": {"Mo": [2.59, 2.61, 2.67, 2.67, 2.71, 2.71, 2.76, 2.88, 3.04, 3.14, 3.14]}, "guest_Voronoi_volume_A3": 15.6, "largest_move_of_the_host_A": 0.3, "guest_Bader_charge_e": 1.2, "segregation_energy_eV": -0.09}}, {"form": "in place of Mo, 3.8 Å from the plane", "such_places_per_nm2": 3.04, "r²SCAN": {"site_without_the_guest": {"neighbours": "14 Mo at a mean 2.90 Å", "Voronoi_volume_A3": 15.6}, "guest_to_neighbours_A": {"Mo": [2.72, 2.73, 2.73, 2.75, 2.75, 2.78, 2.8, 2.85, 2.91, 3.08, 3.12, 3.13, 3.14, 3.14]}, "guest_Voronoi_volume_A3": 15.8, "largest_move_of_the_host_A": 0.09, "guest_Bader_charge_e": 1.06, "segregation_energy_eV": -0.03}}, {"form": "in place of Mo, 2.7 Å from the plane", "such_places_per_nm2": 3.04, "r²SCAN": {"site_without_the_guest": {"neighbours": "14 Mo at a mean 2.96 Å", "Voronoi_volume_A3": 16.7}, "guest_to_neighbours_A": {"Mo": [2.73, 2.75, 2.75, 2.76, 2.84, 2.84, 2.92, 2.93, 2.96, 3.11, 3.21, 3.21, 3.28, 3.31]}, "guest_Voronoi_volume_A3": 17.0, "largest_move_of_the_host_A": 0.08, "guest_Bader_charge_e": 0.95, "segregation_energy_eV": -0.02}}], "lowest_form": {"segregation_energy_eV": {"r²SCAN": -0.47, "PBEsol": -0.35, "RPBE": -0.38}, "agreement": "The methods agree on the sign. In r²SCAN, PBEsol and RPBE the boundary binds the guest. They span 0.12 eV, or 26% of the largest."}, "cohesion": {"method": "The cell is parted at the weakest cut that was found for the clean boundary (others may be as weak) by 13 Å of vacuum, with a dipole correction, and relaxed. The change in the work of separation is the guest's energy on the faces less that in its lowest form at the boundary (Rice and Wang's measure), so a positive one strengthens it and a negative one embrittles it. This is ideal brittle parting, with no plasticity, and it matters only as far as the guest gathers there. r²SCAN relaxed 3 of the potential's forms on the faces. Some places that would also draw an added Mo atom out of the perfect crystal aren't counted for an added guest.", "lab_check": "This sort passed its lab check, of the sign of a guest's effect on cohesion in metals. Most of those measurements are loose, and the size of the change is unchecked.", "with_the_guest_in_its_lowest_form_on_or_just_under_either_face": {"form": "in place of Mo, in the outermost plane of a face", "r²SCAN": {"site_without_the_guest": {"neighbours": "5 Mo at a mean 2.65 Å"}, "guest_to_neighbours_A": {"Mo": [2.62, 2.69, 2.69, 2.73, 2.98, 3.11, 3.11]}, "largest_move_of_the_host_A": 0.1, "guest_Bader_charge_e": 0.49, "change_in_work_function_eV": 0.06, "segregation_energy_eV": -1.04}, "change_in_work_of_separation_eV_per_guest": {"r²SCAN": -0.57, "PBEsol": -0.71, "RPBE": -0.54}, "at_this_coverage": {"r²SCAN": {"J_m2": -0.09, "percent_of_the_clean_work": -2.0}}, "agreement": "The methods agree on the sign. In r²SCAN, PBEsol and RPBE it lowers the work of separation of the boundary. They span 0.17 eV, or 24% of the largest."}, "with_the_guest_left_where_that_cut_finds_it": "the same form"}, "structure": {"about": "The lowest form at the boundary, relaxed in r²SCAN, in Å, from the guest outwards. The boundary is normal to z.", "cell": [[6.684, 7.389, 0.0], [-6.684, 7.389, 0.0], [0.0, 0.0, 27.151]], "atoms": "Al 0.00 0.00 0.00; Mo 0.00 -1.38 -2.13; Mo 0.00 -1.48 2.09; Mo -2.24 0.61 1.29; Mo 2.24 0.61 1.29; Mo 2.24 0.69 -1.27; Mo -2.24 0.69 -1.27; Mo 0.00 2.69 0.04; Mo 0.00 1.30 2.55; Mo 0.00 1.41 -2.51; Mo -2.12 -2.02 0.31; Mo 2.12 -2.02 0.32; Mo -2.22 -0.65 -3.48; Mo 2.22 -0.65 -3.48; Mo 0.00 -3.95 -1.43; Mo 2.23 -0.76 3.49; Mo -2.23 -0.76 3.49; Mo -2.23 3.34 1.50; Mo 2.23 3.34 1.50; Mo 2.23 3.44 -1.41; Mo -2.23 3.44 -1.41; Mo 0.00 -4.08 1.51; Mo -4.46 -0.10 -0.01; Mo 4.47 -0.10 -0.01; Mo 0.00 0.07 -4.89; Mo 2.23 -3.31 -2.84; Mo -2.23 -3.31 -2.84; Mo 0.00 -0.05 4.91; Mo 0.00 3.96 2.93; Mo 0.00 4.07 -2.84; Mo -2.23 1.99 3.98; Mo 2.23 1.99 3.98; Mo -2.22 2.11 -3.92; Mo 2.23 2.11 -3.92; Mo 2.23 -3.43 2.92; Mo -2.23 -3.43 2.92; Mo 0.00 -2.65 -4.37; Mo 4.47 -1.37 -2.14; Mo -4.47 -1.37 -2.14; Mo 4.46 -1.48 2.11; Mo -4.46 -1.48 2.11; Mo 0.00 -2.76 4.41; Mo 2.22 -4.71 0.04; Mo -2.22 -4.71 0.04; Mo 0.00 5.30 0.24; Mo -4.45 1.32 2.59; Mo 4.45 1.32 2.59; Mo -4.45 1.44 -2.55; Mo 4.45 1.44 -2.55; Mo 0.00 2.63 5.37; Mo 0.00 2.73 -5.33; Mo 2.23 -1.98 -5.79; Mo -2.23 -1.98 -5.79; Mo 0.00 -5.27 -3.94; Mo 2.22 -2.09 5.83; Mo -2.23 -2.09 5.83; Mo 4.45 0.07 -4.89; Mo -4.45 0.07 -4.89; Mo 4.45 -0.06 4.91; Mo -4.45 -0.06 4.91; Mo 2.23 0.72 -6.29; Mo -2.23 0.72 -6.29; Mo 0.00 -5.40 3.99; Mo 2.23 0.60 6.32; Mo -2.23 0.60 6.32; Mo 2.23 4.63 4.41; Mo -2.23 4.63 4.41; Mo 0.00 -6.69 -1.28; Mo 2.23 4.74 -4.38; Mo -2.23 4.74 -4.37; Mo 0.00 -6.76 1.30; Mo 0.00 -1.30 -7.24; Mo 0.00 -1.41 7.28; Mo -2.23 -4.65 -5.34; Mo 2.23 -4.65 -5.34; Mo 0.00 6.63 3.49; Mo -2.23 -4.76 5.38; Mo 2.23 -4.76 5.39; Mo 0.00 6.75 -3.48; Mo 0.00 -3.99 -6.77; Mo 0.00 1.40 -7.74; Mo 0.00 1.29 7.77; Mo 2.23 3.29 6.80; Mo -2.23 3.29 6.80; Mo 0.00 5.30 5.83; Mo 2.23 3.40 -6.76; Mo -2.23 3.40 -6.76; Mo 0.00 5.41 -5.80; Mo 0.00 -4.09 6.81; Mo 4.46 -1.30 -7.25; Mo -4.46 -1.30 -7.25; Mo 4.45 -1.41 7.28; Mo -4.46 -1.41 7.28; Mo 2.23 -0.64 -8.66; Mo -2.23 -0.64 -8.66; Mo 2.23 -0.76 8.68; Mo -2.23 -0.76 8.68; Mo 4.45 1.39 -7.74; Mo -4.46 1.40 -7.74; Mo 4.45 1.29 7.77; Mo -4.46 1.29 7.77; Mo 2.23 -3.33 -8.18; Mo -2.23 -3.33 -8.18; Mo 0.00 3.95 8.22; Mo 0.00 4.06 -8.18; Mo 0.00 -6.67 -6.29; Mo 2.23 -3.43 8.23; Mo -2.23 -3.44 8.22; Mo 0.00 -6.79 6.32; Mo 2.23 2.06 -9.16; Mo -2.23 2.06 -9.16; Mo 2.23 1.96 9.20; Mo -2.23 1.96 9.20; Mo 0.00 -2.69 -9.59; Mo 0.00 -2.80 9.65; Mo 0.00 0.05 -10.08; Mo 0.00 -0.05 10.09; Mo 0.00 -5.33 -9.16; Mo 0.00 -5.43 9.20; Mo 2.22 4.58 9.64; Mo -2.23 4.58 9.64; Mo 2.22 4.70 -9.59; Mo -2.23 4.70 -9.59; Mo 0.00 6.63 8.68; Mo 0.00 6.75 -8.66; Mo 0.00 2.73 -10.65; Mo 4.45 0.06 -10.08; Mo -4.46 0.06 -10.08; Mo 4.45 -0.05 10.09; Mo -4.46 -0.05 10.09; Mo 0.00 2.62 10.73; Mo 2.23 -2.02 -10.99; Mo -2.23 -2.02 -10.98; Mo -2.23 -2.12 11.02; Mo 2.23 -2.12 11.02; Mo 2.23 0.68 11.44; Mo -2.23 0.69 11.44; Mo 2.23 0.77 -11.45; Mo -2.23 0.78 -11.45; Mo 2.23 -4.66 -10.65; Mo -2.23 -4.66 -10.65; Mo 2.23 -4.77 10.73; Mo -2.23 -4.77 10.73; Mo 0.00 5.27 11.02; Mo 0.00 5.37 -10.98; Mo 0.00 -1.32 -12.28; Mo 0.00 -1.38 12.30; Mo 0.00 -4.03 -12.07; Mo 2.23 3.36 -12.07; Mo -2.23 3.36 -12.07; Mo 2.23 3.27 12.16; Mo -2.23 3.27 12.16; Mo 0.00 -4.12 12.16; Mo 4.45 -1.32 -12.28; Mo -4.46 -1.32 -12.28; Mo 4.45 -1.38 12.30; Mo -4.46 -1.38 12.30; Mo 0.00 -6.61 -11.45; Mo 0.00 -6.70 11.44; Mo 0.00 1.40 -13.33; Mo 2.23 -0.57 13.57; Mo -2.23 -0.57 13.57; Mo 2.23 -3.35 -13.54; Mo -2.23 -3.35 -13.54; Mo 4.45 1.40 -13.33; Mo -4.46 1.40 -13.33; Mo 0.00 4.03 -13.54; Mo 0.00 6.82 13.57"}, "run_times": ["relaxations with the learned potential PET-MAD, which propose the guest's sites, 3 runs (128 to 168 atoms): 108 to 154 s each on 16 vCPUs (AMD EPYC).", "r²SCAN relaxation, 4 runs (128 to 129 atoms): 158 to 359 s each on 8 vCPUs (AMD EPYC).", "r²SCAN single point, with a search for lower electronic states, in the DFT code, 8 runs (128 to 168 atoms): 340 to 4,436 s each on 16 vCPUs (AMD EPYC, AMD EPYC 9755, Intel Xeon).", "r²SCAN single point, with a search for lower electronic states, in the DFT code, 2 runs (128 to 168 atoms): 37 to 97 s each on one H200.", "PBEsol stresses of the perfect crystal, for its lattice, in the DFT code (1 atoms): 5 s on 16 vCPUs (AMD EPYC).", "PBEsol single point, with a search for lower electronic states, in the DFT code, 3 runs (128 to 168 atoms): 144 to 715 s each on 16 vCPUs (AMD EPYC, Intel Xeon).", "RPBE stresses of the perfect crystal, for its lattice, in the DFT code (1 atoms): 4 s on 16 vCPUs (AMD EPYC).", "RPBE single point, with a search for lower electronic states, in the DFT code, 3 runs (128 to 168 atoms): 100 to 894 s each on 16 vCPUs (AMD EPYC).", "r²SCAN relaxation, 14 runs (168 atoms): 235 to 1,352 s each on 16 vCPUs (AMD EPYC, AMD EPYC 9755, Intel Xeon, Intel Xeon Platinum 8488C).", "PBEsol single point, with a search for lower electronic states, in the DFT code, 2 runs (168 atoms): 22 to 42 s each on one H200.", "RPBE single point, with a search for lower electronic states, in the DFT code, 2 runs (168 atoms): 23 to 32 s each on one H200.", "r²SCAN relaxation (168 atoms): 22 s on one H200.", "r²SCAN single point, with a search for lower electronic states, in the DFT code, in which at least one calculation stopped for want of memory, 2 runs: 185 to 235 s each on 16 vCPUs (AMD EPYC, Intel Xeon).", "r²SCAN single point, with a search for lower electronic states, in the DFT code, 2 runs (168 atoms): 117 to 151 s each on one H100.", "PBEsol single point, with a search for lower electronic states, in the DFT code (168 atoms): 36 s on one H100.", "RPBE single point, with a search for lower electronic states, in the DFT code (168 atoms): 37 s on one H100."]}